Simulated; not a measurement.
{"series": "The 180° wall on (11-20), the armchair inversion boundary, in AlN with about 25% of its Al replaced, in arrangement 1", "what_changes": "the guests", "about": "These values are gathered from the members' own records, and the series may have further members that aren't given here. A pair of members is compared in the methods that have both. The methods disagree on it if two put it in opposite orders, each by more than any stated margin, and it's otherwise too close to tell if one is within that margin. Signs are counted likewise. A percentage is null where the mean size is within the margin. Agreement between methods doesn't show that they're right.", "quantities": [{"quantity": "the wall's energy, in mJ/m²", "methods_and_checks": ["Plane-wave PAW DFT at 0 K in the DFT code. The structures are r²SCAN+rVV10's, and the other methods are single points on those, scaled to their own lattices. No directly measured wall energy was found to check these against."], "members": [{"member": "Ga", "r²SCAN+rVV10": 328.0, "r²SCAN": 312.0, "PBEsol": 317.0, "LDA": 336.0, "HSE06": 313.0}, {"member": "Gd", "r²SCAN+rVV10": 242.0, "r²SCAN": 233.0, "PBEsol": 224.0, "LDA": 236.0, "HSE06": 228.0}, {"member": "In", "r²SCAN+rVV10": 311.0, "r²SCAN": 295.0, "PBEsol": 296.0, "LDA": 315.0, "HSE06": 292.0}, {"member": "Lu", "r²SCAN+rVV10": 265.0, "r²SCAN": 254.0, "PBEsol": 248.0, "LDA": 263.0, "HSE06": 250.0}, {"member": "Mg and Hf in the ratio 1:1", "r²SCAN+rVV10": 268.0, "r²SCAN": 257.0, "PBEsol": 256.0, "LDA": 269.0, "HSE06": 255.0}, {"member": "Mg and Ti in the ratio 1:1", "r²SCAN+rVV10": 261.0, "r²SCAN": 249.0, "PBEsol": 249.0, "LDA": 261.0, "HSE06": 248.0}, {"member": "Mg and Zr in the ratio 1:1", "r²SCAN+rVV10": 261.0, "r²SCAN": 251.0, "PBEsol": 248.0, "LDA": 260.0, "HSE06": 247.0}, {"member": "Sc", "r²SCAN+rVV10": 250.0, "r²SCAN": 240.0, "PBEsol": 234.0, "LDA": 247.0, "HSE06": 237.0}, {"member": "Sc and B in the ratio 1:1", "r²SCAN+rVV10": 199.0, "r²SCAN": 182.0, "PBEsol": 204.0, "LDA": 222.0, "HSE06": 188.0}, {"member": "Sc and Y in the ratio 1:1", "r²SCAN+rVV10": 242.0, "r²SCAN": 232.0, "PBEsol": 225.0, "LDA": 238.0, "HSE06": 227.0}, {"member": "Y", "r²SCAN+rVV10": 236.0, "r²SCAN": 227.0, "PBEsol": 219.0, "LDA": 231.0, "HSE06": 222.0}, {"member": "Yb", "r²SCAN+rVV10": 260.0, "r²SCAN": 249.0, "PBEsol": 244.0, "LDA": 257.0, "HSE06": 246.0}], "agreement": {"margin": 10.0, "all methods": {"on_each_member's_sign": {"agree": 12, "disagree": 0}, "on_each_pair's_order": {"agree": 47, "disagree": 0, "too_close_to_tell": 19}}, "r²SCAN against r²SCAN+rVV10": {"on_each_member's_sign": {"agree": 12, "disagree": 0}, "on_each_pair's_order": {"agree": 49, "disagree": 0, "too_close_to_tell": 17}, "mean_difference": -11.8, "mean_absolute_difference_as_percent_of_the_mean_size": 4.5, "mean_absolute_difference_in_changes_between_members_as_percent_of_their_mean_size": 8.5}, "PBEsol against r²SCAN+rVV10": {"on_each_member's_sign": {"agree": 12, "disagree": 0}, "on_each_pair's_order": {"agree": 50, "disagree": 0, "too_close_to_tell": 16}, "mean_difference": -13.2, "mean_absolute_difference_as_percent_of_the_mean_size": 5.4, "mean_absolute_difference_in_changes_between_members_as_percent_of_their_mean_size": 15.5}, "LDA against r²SCAN+rVV10": {"on_each_member's_sign": {"agree": 12, "disagree": 0}, "on_each_pair's_order": {"agree": 49, "disagree": 0, "too_close_to_tell": 17}, "mean_difference": 1.0, "mean_absolute_difference_as_percent_of_the_mean_size": 1.9, "mean_absolute_difference_in_changes_between_members_as_percent_of_their_mean_size": 21.5}, "HSE06 against r²SCAN+rVV10": {"on_each_member's_sign": {"agree": 12, "disagree": 0}, "on_each_pair's_order": {"agree": 49, "disagree": 0, "too_close_to_tell": 17}, "mean_difference": -14.2, "mean_absolute_difference_as_percent_of_the_mean_size": 5.4, "mean_absolute_difference_in_changes_between_members_as_percent_of_their_mean_size": 5.4}}}, {"quantity": "the mean barrier to one step of the wall, in mJ/m²", "methods_and_checks": ["Plane-wave PAW DFT at 0 K in the DFT code. The structures are r²SCAN+rVV10's, and the other methods are single points on those, scaled to their own lattices. These barriers are for a periodic cell, and none has been checked against a measurement. In AlN eight defects' effects on one changed by 100% of their mean size, on average, in a cell of twice the area. The wall was held flat, so that all the rows of atoms in one plane reverse together. A wall that moves row by row meets lower barriers."], "members": [{"member": "Ga", "r²SCAN+rVV10": 310.0, "r²SCAN": 310.0, "PBEsol": 284.0, "LDA": 300.0, "HSE06": 308.0}, {"member": "Gd", "r²SCAN+rVV10": 182.0, "r²SCAN": 182.0, "PBEsol": 167.0, "LDA": 176.0, "HSE06": 182.0}, {"member": "In", "r²SCAN+rVV10": 291.0, "r²SCAN": 290.0, "PBEsol": 267.0, "LDA": 281.0, "HSE06": 289.0}, {"member": "Lu", "r²SCAN+rVV10": 198.0, "r²SCAN": 198.0, "PBEsol": 179.0, "LDA": 189.0, "HSE06": 195.0}, {"member": "Mg and Hf in the ratio 1:1", "r²SCAN+rVV10": 194.0, "r²SCAN": 195.0, "PBEsol": 176.0, "LDA": 186.0, "HSE06": 190.0}, {"member": "Mg and Ti in the ratio 1:1", "r²SCAN+rVV10": 216.0, "r²SCAN": 217.0, "PBEsol": 197.0, "LDA": 207.0, "HSE06": 212.0}, {"member": "Mg and Zr in the ratio 1:1", "r²SCAN+rVV10": 187.0, "r²SCAN": 187.0, "PBEsol": 169.0, "LDA": 179.0, "HSE06": 183.0}, {"member": "Sc", "r²SCAN+rVV10": 197.0, "r²SCAN": 198.0, "PBEsol": 178.0, "LDA": 187.0, "HSE06": 195.0}, {"member": "Sc and B in the ratio 1:1", "r²SCAN+rVV10": 170.0, "r²SCAN": 171.0, "PBEsol": 159.0, "LDA": 165.0, "HSE06": 172.0}, {"member": "Sc and Y in the ratio 1:1", "r²SCAN+rVV10": 206.0, "r²SCAN": 207.0, "PBEsol": 186.0, "LDA": 196.0, "HSE06": 204.0}, {"member": "Y", "note": "Band 2 didn't fully converge, and the largest force at its top is 0.01 eV/Å.", "r²SCAN+rVV10": 179.0, "r²SCAN": 179.0, "PBEsol": 164.0, "LDA": 172.0, "HSE06": 178.0}, {"member": "Yb", "r²SCAN+rVV10": 192.0, "r²SCAN": 192.0, "PBEsol": 174.0, "LDA": 183.0, "HSE06": 190.0}], "agreement": {"margin": 10.0, "all methods": {"on_each_member's_sign": {"agree": 12, "disagree": 0}, "on_each_pair's_order": {"agree": 43, "disagree": 0, "too_close_to_tell": 23}}, "r²SCAN against r²SCAN+rVV10": {"on_each_member's_sign": {"agree": 12, "disagree": 0}, "on_each_pair's_order": {"agree": 49, "disagree": 0, "too_close_to_tell": 17}, "mean_difference": 0.333, "mean_absolute_difference_as_percent_of_the_mean_size": 0.2, "mean_absolute_difference_in_changes_between_members_as_percent_of_their_mean_size": 1.6}, "PBEsol against r²SCAN+rVV10": {"on_each_member's_sign": {"agree": 12, "disagree": 0}, "on_each_pair's_order": {"agree": 43, "disagree": 0, "too_close_to_tell": 23}, "mean_difference": -18.5, "mean_absolute_difference_as_percent_of_the_mean_size": 8.8, "mean_absolute_difference_in_changes_between_members_as_percent_of_their_mean_size": 10.0}, "LDA against r²SCAN+rVV10": {"on_each_member's_sign": {"agree": 12, "disagree": 0}, "on_each_pair's_order": {"agree": 46, "disagree": 0, "too_close_to_tell": 20}, "mean_difference": -8.42, "mean_absolute_difference_as_percent_of_the_mean_size": 4.0, "mean_absolute_difference_in_changes_between_members_as_percent_of_their_mean_size": 4.3}, "HSE06 against r²SCAN+rVV10": {"on_each_member's_sign": {"agree": 12, "disagree": 0}, "on_each_pair's_order": {"agree": 47, "disagree": 0, "too_close_to_tell": 19}, "mean_difference": -2.0, "mean_absolute_difference_as_percent_of_the_mean_size": 1.1, "mean_absolute_difference_in_changes_between_members_as_percent_of_their_mean_size": 4.4}}}]}